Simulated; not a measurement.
{"series": "Slip in fluorite-type PtAl2", "what_changes": "the fault or slip", "about": "These values are gathered from the members' own records, and the series may have further members that aren't given here. A pair of members is compared in the methods that have both. The methods disagree on it if two put it in opposite orders, each by more than any stated margin, and it's otherwise too close to tell if one is within that margin. Signs are counted likewise. A percentage is null where the mean size is within the margin. Agreement between methods doesn't show that they're right.", "quantities": [{"quantity": "the highest energy on the straight path, in mJ/m²", "methods_and_checks": ["r²SCAN relaxed a member in the DFT code, with plane waves and PAW, and any other functional is a single point on that structure, scaled to its own volume but for HSE06 and TASK. The energy of slip hasn't been checked against measurements."], "members": [{"member": "slip by 1/2[1 -1 0] on (1 1 0)", "r2SCAN": 1435.0, "PBEsol": 1380.0, "RPBE": 1238.0, "LDA": 1462.0}, {"member": "slip by 1/2[1 -1 0] on (1 1 1)", "r2SCAN": 1371.0, "PBEsol": 1312.0, "RPBE": 1202.0, "LDA": 1377.0}, {"member": "slip by 1/2[1 -1 0] on (1 1 1), between its closer planes", "r2SCAN": 2265.0, "PBEsol": 2293.0, "RPBE": 1958.0, "LDA": 2365.0}, {"member": "slip by 1/2[1 1 0] on (0 0 1)", "r2SCAN": 2062.0, "PBEsol": 2017.0, "RPBE": 1784.0, "LDA": 2087.0}, {"member": "slip by [1 0 0] on (0 0 1)", "r2SCAN": 1301.0, "PBEsol": 1262.0, "RPBE": 1128.0, "LDA": 1303.0}], "agreement": {"margin": 5.0, "all methods": {"on_each_member's_sign": {"agree": 5, "disagree": 0}, "on_each_pair's_order": {"agree": 10, "disagree": 0}}, "PBEsol against r2SCAN": {"on_each_member's_sign": {"agree": 5, "disagree": 0}, "on_each_pair's_order": {"agree": 10, "disagree": 0}, "mean_difference": -34.0, "mean_absolute_difference_as_percent_of_the_mean_size": 2.7, "mean_absolute_difference_in_changes_between_members_as_percent_of_their_mean_size": 7.3}, "RPBE against r2SCAN": {"on_each_member's_sign": {"agree": 5, "disagree": 0}, "on_each_pair's_order": {"agree": 10, "disagree": 0}, "mean_difference": -225.0, "mean_absolute_difference_as_percent_of_the_mean_size": 13.3, "mean_absolute_difference_in_changes_between_members_as_percent_of_their_mean_size": 14.5}, "LDA against r2SCAN": {"on_each_member's_sign": {"agree": 5, "disagree": 0}, "on_each_pair's_order": {"agree": 10, "disagree": 0}, "mean_difference": 32.0, "mean_absolute_difference_as_percent_of_the_mean_size": 1.9, "mean_absolute_difference_in_changes_between_members_as_percent_of_their_mean_size": 8.3}}}]}